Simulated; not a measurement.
{"formula": "BaGdSi4N7", "space_group": "P6_3mc", "property": "effective masses", "method": {"name": "r²SCAN without spin–orbit coupling or phonons, as the bare bands' conductivity masses, averaged over each edge's carriers at 300 K", "program": "The DFT code and BoltzTraP2 26.3.1", "known_error": "We have no test on magnets, whose masses depend strongly on the functional."}, "notes": ["A carrier's mass is the harmonic mean over directions.", "The distance to the next band is the least at one k-point, among the states within 0.1 eV of the edge.", "A density-of-states mass is that of one band with both spins which would hold as many carriers.", "Spin–orbit coupling on its heavy atoms can change the masses markedly.", "The moments are held in their order, which a real crystal may have lost at 300 K. Another order, even of nearly the same energy, can halve or double a heavy mass.", "The remaining notes are on the crystal's structure and ground state.", "The gap in r²SCAN is typically 20 to 30% too narrow, by our tests.", "r²SCAN can choose the wrong magnetic order, or give one to a crystal that really has none."], "caution": "The crystal's structure or ground state is in some doubt; see the notes after the results.", "structure": {"cell": {"a": 6.088, "c": 9.919}, "sites": [["Ba", "2b", "1/3", "2/3", 0], ["Gd", "2b", "1/3", "2/3", 0.373], ["Si", "2a", 0, 0, 0.452], ["Si", "6c", 0.1743, 0.8257, 0.6828], ["N", "2a", 0, 0, 0.2613], ["N", "6c", 0.1513, 0.8487, 0.5121], ["N", "6c", 0.4864, 0.5136, 0.7339]], "relaxed_in": "r²SCAN", "starting_structure": "a guess, made by putting other elements into another crystal's structure, and relaxing or resizing it with learned potentials"}, "values": {"electron_mass_mₑ": 0.52, "electron_masses_by_direction_mₑ": {"in the ab plane": 0.46, "along c": 0.69}, "electron_density_of_states_mass_mₑ": 0.34, "effective_density_of_conduction_states_at_300_K_per_cm3": 5.1e+18, "conduction_bottom_at": "Γ", "distance_to_the_next_conduction_band_of_its_spin_eV": 0.23, "distance_to_the_conduction_bottom_of_the_other_spin_eV": 0.05, "hole_mass_mₑ": 1.9, "hole_masses_by_direction_mₑ": {"in the ab plane": 6.2, "along c": 0.81}, "hole_density_of_states_mass_mₑ": 3.2, "effective_density_of_valence_states_at_300_K_per_cm3": 1.5e+20, "valence_top_at": "M", "distance_to_the_next_valence_band_of_its_spin_eV": 0.32, "distance_to_the_valence_top_of_the_other_spin_eV": 0.08}, "ground_state": {"method": "r²SCAN", "program": "dft", "energy_above_hull_meV_per_atom": 10, "magnetic_order": "ferromagnetic", "kind_of_order_is_decided_in_this_method": false}, "notes_on_the_results": {"notes": ["The remaining notes are on the crystal's structure and ground state.", "The magnetic order is undecided, since the lowest states are too close to rank with confidence.", "The gap depends on the order: in r²SCAN and on the same k-points, another state, with opposed spins and no net moment, has a gap that is 0.07 eV wider."]}, "run_times": {"this_property": ["r²SCAN single point with band energies, 5 runs (26 atoms, 144 k-points, spin-polarised): from 21 s (bands at 24 k-points) to 84 s (bands at 320 k-points) on 16 vCPUs, summing to 4.5 min.", "BoltzTraP2, band interpolation and Boltzmann transport (26 atoms, 10 bands, 312 irreducible k-points): 5 s on 4 vCPUs (Intel Xeon).", "Together these used 72 vCPU-minutes."]}}